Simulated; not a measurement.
{"series": "Adsorption of the methylchlorosilanes on a free monolayer of MoS₂, with one top S in 16 missing", "what_changes": "the number of Cl", "about": "These values are gathered from the members' own records, and the series may have further members that aren't given here. A pair of members is compared in the methods that have both. The methods disagree on it if two put it in opposite orders, each by more than any stated margin, and it's otherwise too close to tell if one is within that margin. Signs are counted likewise. A percentage is null where the mean size is within the margin. Agreement between methods doesn't show that they're right.", "quantities": [{"quantity": "adsorption energy, in eV", "methods_and_checks": ["Plane-wave PAW DFT, with one adsorbate in a periodic slab's cell. A learned potential proposed the poses, r²SCAN+rVV10 relaxed the best, and the other functionals took its lowest structure, which they relaxed again on metals and left as it was elsewhere, so another form may be lower in them. Each value is for the lowest structure found in which the adsorbate stays whole, counted from the clean slab and the free adsorbate, and is negative for binding. A member that reacted in every start, or in effect in its lowest structure, is missing. Reactions weren't searched for and no barrier was calculated, so a member with no remark on a lower product may be only metastable too. Members can also differ in their cell, as each one's coverage shows, and unlike surfaces in their slab's thickness and in how fully they're ended."], "members": [{"member": "SiMe4", "note": "0.7 per nm²; no bond to the surface; its class is unchecked against measurements", "r²SCAN+rVV10": -0.4, "rev-vdW-DF2": -0.4, "RPBE-D3": -0.49, "HSE06-D3": -0.61, "ωB97M-V": -0.51}, {"member": "SiMe3Cl", "note": "0.7 per nm²; no bond to the surface; its class is unchecked against measurements", "r²SCAN+rVV10": -0.44, "rev-vdW-DF2": -0.42, "RPBE-D3": -0.49, "HSE06-D3": -0.65, "ωB97M-V": -0.55}, {"member": "SiCl4", "note": "0.7 per nm²; no bond to the surface; its class is unchecked against measurements", "r²SCAN+rVV10": -0.43, "rev-vdW-DF2": -0.41, "RPBE-D3": -0.48, "HSE06-D3": -0.68, "ωB97M-V": -0.54}], "agreement": {"margin": 0.05, "all methods": {"on_each_member's_sign": {"agree": 3, "disagree": 0}, "on_each_pair's_order": {"agree": 0, "disagree": 0, "too_close_to_tell": 3}}, "rev-vdW-DF2 against r²SCAN+rVV10": {"on_each_member's_sign": {"agree": 3, "disagree": 0}, "on_each_pair's_order": {"agree": 0, "disagree": 0, "too_close_to_tell": 3}, "mean_difference": 0.0133, "mean_absolute_difference_as_percent_of_the_mean_size": 3.1, "mean_absolute_difference_in_changes_between_members_as_percent_of_their_mean_size": null}, "RPBE-D3 against r²SCAN+rVV10": {"on_each_member's_sign": {"agree": 3, "disagree": 0}, "on_each_pair's_order": {"agree": 0, "disagree": 0, "too_close_to_tell": 3}, "mean_difference": -0.0633, "mean_absolute_difference_as_percent_of_the_mean_size": 15.0, "mean_absolute_difference_in_changes_between_members_as_percent_of_their_mean_size": null}, "HSE06-D3 against r²SCAN+rVV10": {"on_each_member's_sign": {"agree": 3, "disagree": 0}, "on_each_pair's_order": {"agree": 0, "disagree": 0, "too_close_to_tell": 3}, "mean_difference": -0.223, "mean_absolute_difference_as_percent_of_the_mean_size": 52.8, "mean_absolute_difference_in_changes_between_members_as_percent_of_their_mean_size": null}, "ωB97M-V against r²SCAN+rVV10": {"on_each_member's_sign": {"agree": 3, "disagree": 0}, "on_each_pair's_order": {"agree": 0, "disagree": 0, "too_close_to_tell": 3}, "mean_difference": -0.11, "mean_absolute_difference_as_percent_of_the_mean_size": 26.0, "mean_absolute_difference_in_changes_between_members_as_percent_of_their_mean_size": null}}}]}